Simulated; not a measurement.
{"subject": "The ideal tensile strength of the Σ7 (321)[-111] symmetric tilt boundary of W (bcc), with C as an interstitial", "series": ["Tensile strength of the Σ7 (321)[-111] symmetric tilt boundary of W (bcc) with guests, at 2.7 atoms per nm²", "Tensile strength of grain boundaries of W (bcc) with C"], "method": "Plane-wave PAW DFT in VASP 6.6.1 (our patched build, which its runs name), at 0 K, without vibrations or spin–orbit coupling. A periodic bicrystal is stretched along its boundaries' normal, with its width held at the bulk's and no shear strain, and its atoms are relaxed at each step. The strength is the highest normal stress on that path. r²SCAN, PBEsol and RPBE each have a path of their own, on their own lattice and with their own random shaking. The cell is too small for a crack or a dislocation to start locally, so this is an ideal strength, far above a real one. The cell has 60 sites, is 5.5 Å across at its narrowest, and has two equivalent boundaries about 13 Å apart. Their starting form was proposed by a search on potentials, relaxed by DFT in our DFT code, and scaled to VASP's lattice. Strains count from that clean cell's height. Each boundary has one C atom for every 0.38 nm², started at the site that was lowest for it in a wider cell, though another may be lower at this coverage. Whether so much would gather there isn't tested. A large guest's path starts compressed, and that of a small one on a site may start stretched. The clean boundary is pulled in the same cell, which may be wider than its smallest repeat, and so weaker. The steps are of 3% strain, until the stress has fallen by a fifth, or for three steps after its highest. A bicrystal goes on past such a fall while it has slid more than it has opened, and for up to six steps after its highest while its stress is rising again. Two more, of 1.5% and 0.75%, then start from the highest point so far, and from any earlier peak that it fell a fifth from. In a bicrystal they also start wherever a steep rise broke off, if it could have passed the highest stress by a tenth within them. Each step's start is shaken by 0.02 Å, and relaxed without symmetry, by an optimiser of ours, to 0.008 eV/Å, or until its stress is 30% under the highest. So a stress that is marked as not fully relaxed shows only where we stopped, and might have fallen to nothing. No test for saddles follows, and the highest point usually lies slightly past an instability. The datasets are C and W_sv, the cutoff is 520 eV, and the Gaussian smearing is 0.15 eV. The bicrystal's mesh is 5×4×1. Stresses are corrected for the basis's own (Pulay) stress, which was found from the bulk's energies, and is +0.1 GPa in r²SCAN. The k-points that are listed for the lattice's runs are counted before the crystal's symmetry reduced them. The paths have no spin. r²SCAN's highest point is also solved from a start with parallel moments on its transition metals, though a rough first run in PBEsol can remove weak ones.", "known_errors": "In our tests, other shaking and a finer k-mesh changed 15 strengths of six boundaries by a median 2%, but one by over 10% (Cu with Bi), and moved Cu's stresses before the peak by up to 9% of its strength, and Al's by about 5%. Merely rerunning an Ir boundary that rearranges changed its strength by up to 12%. Doubling the cell's narrow side lowered the strength of Mo's Σ5 (310) by 11%, and made the Σ3 (111) of Mo and W give way sooner too, but didn't change that of NiAl's Σ5 (310). A second code, our DFT code, with the unstretched cell's height and shear relaxed, gave seven r²SCAN strengths from 5% lower to 0.5% higher. ", "lab_check": "This sort passed its lab check, of the sign of a guest's effect in metals, but with no margin. By the median of two or three boundaries, r²SCAN had the right sign for 36 of 37 pairs of guest and metal that mechanical tests find embrittled, and for 4 of 6 that they find strengthened. Three of those six changes are within 2% of zero, and it wrongly has Th weaken Ir by about 30%. Two more pairs had too few values. Most of the measurements are loose, and the strengths' sizes are unchecked.", "the_clean_boundary": {"strain_percent_and_stress_GPa": {"r²SCAN": [[0.0, -0.3], [3.0, 11.9], [6.0, 21.6], [9.0, 29.0], [10.5, 31.8], [11.25, 32.9], [12.0, 19.1, "not fully relaxed"], [15.0, 18.8, "not fully relaxed"], [18.0, 19.2, "not fully relaxed"]], "PBEsol": [[0.0, -0.1], [3.0, 12.0], [6.0, 21.9], [9.0, 29.3], [10.5, 32.1], [11.25, 33.1], [12.0, 16.9, "not fully relaxed"], [15.0, 16.8, "not fully relaxed"], [18.0, 18.4, "not fully relaxed"]], "RPBE": [[0.0, -0.4], [3.0, 10.8], [6.0, 19.8], [9.0, 26.5], [10.5, 28.9], [11.25, 20.1, "not fully relaxed"], [12.0, 17.5, "not fully relaxed"], [15.0, 16.7, "not fully relaxed"], [18.0, 17.4, "not fully relaxed"]]}, "strength_GPa": {"r²SCAN": 32.9, "PBEsol": 33.1, "RPBE": 28.9}, "r²SCAN_at_the_highest_stress": {"mean_sideways_stress_GPa": 18.9, "shear_stress_on_the_plane_GPa": 0.0}, "r²SCAN_structures": {"most_stretched_bond": {"atoms": "W–W", "length_A": {"at_0_percent": 2.84, "at_the_highest_stress": 3.27}, "its_nearer_atom_from_a_boundary_A": 0.7}, "roomiest_hole": {"at_0_percent": {"radius_to_the_nearest_nucleus_A": 2.1, "that_atom's_first_distance_from_a_boundary_A": 1}, "at_the_highest_stress": {"radius_to_the_nearest_nucleus_A": 2.4, "that_atom's_first_distance_from_a_boundary_A": 1}, "at_18_percent_not_fully_relaxed": {"radius_to_the_nearest_nucleus_A": 3.2, "that_atom's_first_distance_from_a_boundary_A": 1}}, "largest_sideways_slip_between_neighbours_A": {"at_the_highest_stress": 0.2, "at_18_percent_not_fully_relaxed": 2.3}}}, "the_boundary_with_C": {"strain_percent_and_stress_GPa": {"r²SCAN": [[0.0, -2.7], [3.0, 10.2], [6.0, 20.3], [9.0, 28.2], [12.0, 33.6], [12.75, 27.0], [13.5, 27.8], [15.0, 29.1], [18.0, 25.7], [21.0, 21.9, "not fully relaxed"]], "PBEsol": [[0.0, -2.5], [3.0, 10.4], [6.0, 20.4], [9.0, 28.6], [12.0, 34.5], [12.75, 28.3], [13.5, 28.9], [15.0, 30.1], [18.0, 23.9, "not fully relaxed"]], "RPBE": [[0.0, -2.4], [3.0, 9.3], [6.0, 18.4], [9.0, 25.7], [10.5, 28.5], [11.25, 29.6], [12.0, 23.9], [15.0, 26.3], [16.5, 26.8], [17.25, 18.1, "not fully relaxed"], [18.0, 23.2], [21.0, 17.9, "not fully relaxed"]]}, "strength_GPa": {"r²SCAN": 33.6, "PBEsol": 34.5, "RPBE": 29.6}, "r²SCAN_at_the_highest_stress": {"mean_sideways_stress_GPa": 19.2, "shear_stress_on_the_plane_GPa": 0.0}, "r²SCAN_structures": {"most_stretched_bond": {"atoms": "C–W", "length_A": {"at_0_percent": 2.51, "at_the_highest_stress": 3.5}, "its_nearer_atom_from_a_boundary_A": 0.5}, "roomiest_hole": {"at_0_percent": {"radius_to_the_nearest_nucleus_A": 2.1, "that_atom's_first_distance_from_a_boundary_A": 1}, "at_the_highest_stress": {"radius_to_the_nearest_nucleus_A": 2.4, "that_atom's_first_distance_from_a_boundary_A": 1}, "at_21_percent_not_fully_relaxed": {"radius_to_the_nearest_nucleus_A": 3.0, "that_atom's_first_distance_from_a_boundary_A": 1}}, "largest_sideways_slip_between_neighbours_A": {"at_the_highest_stress": 0.5, "at_21_percent_not_fully_relaxed": 2.0}}}, "result": {"strength_GPa": {"r²SCAN": 33.6, "PBEsol": 34.5, "RPBE": 29.6}, "change_from_the_clean_boundary_percent": {"r²SCAN": 1.9, "PBEsol": 4.4, "RPBE": 2.3}, "agreement": "The methods span 14% of the highest strength. In r²SCAN, PBEsol and RPBE it's within 10% of the clean boundary, which is too close to tell."}, "structure": {"about": "The bicrystal at its highest stress, relaxed in r²SCAN, in Cartesian Å. Its boundaries began near 0.5 and 0.0 of its height.", "cell": [[5.495, 0.0, 0.0], [1.832, 6.854, 0.0], [0.0, 0.0, 29.146]], "atoms": ["W 0.46 1.20 0.64", "W 2.29 3.61 1.54", "W 6.86 6.04 2.48", "W 1.39 1.67 3.42", "W 5.98 4.13 4.33", "W 5.08 6.58 5.26", "W 2.34 2.19 6.18", "W 1.44 4.64 7.11", "W 1.45 0.25 8.04", "W 6.05 2.70 8.96", "W 5.14 5.16 9.86", "W 2.38 0.76 10.84", "W 1.50 3.21 11.80", "W 6.04 5.66 12.62", "W 0.71 1.60 13.90", "W 6.88 5.66 15.21", "W 5.05 3.25 16.11", "W 0.48 0.82 17.06", "W 5.95 5.19 17.99", "W 1.36 2.73 18.90", "W 2.27 0.28 19.83", "W 5.00 4.67 20.75", "W 5.90 2.22 21.69", "W 5.89 6.61 22.61", "W 1.29 4.16 23.53", "W 2.20 1.70 24.43", "W 4.96 6.11 25.42", "W 5.84 3.65 26.37", "W 1.30 1.20 27.19", "W 6.63 5.26 28.47", "W 3.23 1.01 0.64", "W 4.98 3.63 1.59", "W 4.11 6.07 2.47", "W 4.15 1.68 3.42", "W 3.23 4.12 4.35", "W 2.33 6.58 5.26", "W 5.09 2.18 6.19", "W 4.19 4.64 7.12", "W 4.19 0.26 8.04", "W 3.29 2.71 8.98", "W 2.38 5.16 9.86", "W 5.15 0.76 10.81", "W 4.24 3.20 11.67", "W 3.30 5.67 12.53", "W 3.41 1.28 13.74", "W 4.12 5.85 15.21", "W 2.36 3.23 16.16", "W 3.23 0.79 17.04", "W 3.20 5.19 18.00", "W 4.11 2.74 18.92", "W 5.01 0.28 19.84", "W 2.25 4.68 20.76", "W 3.15 2.22 21.69", "W 3.15 6.61 22.61", "W 4.05 4.16 23.55", "W 4.96 1.70 24.43", "W 2.19 6.11 25.39", "W 3.10 3.66 26.24", "W 4.04 1.20 27.10", "W 3.93 5.58 28.31", "C 6.47 3.68 14.33", "C 0.88 3.18 28.90"]}, "run_times": ["r²SCAN stresses of the perfect crystal, for its lattice, in VASP (1 atoms): 117 s on 16 vCPUs (AMD EPYC).", "PBEsol stresses of the perfect crystal, for its lattice, in VASP (1 atoms): 44 s on 16 vCPUs (AMD EPYC).", "RPBE stresses of the perfect crystal, for its lattice, in VASP (1 atoms): 63 s on 16 vCPUs (AMD EPYC).", "r²SCAN relaxation in VASP, 19 runs (60 to 62 atoms): 1,723 to 10,395 s each on 32 vCPUs (AMD EPYC, Intel Xeon).", "r²SCAN single point from other starting moments in VASP, 2 runs (60 to 62 atoms): 2,295 to 3,006 s each on 32 vCPUs (AMD EPYC, Intel Xeon).", "PBEsol relaxation in VASP, 18 runs (60 to 62 atoms): 953 to 5,062 s each on 32 vCPUs (AMD EPYC, Intel Xeon).", "RPBE relaxation in VASP, 21 runs (60 to 62 atoms): 736 to 5,357 s each on 32 vCPUs (AMD EPYC, Intel Xeon)."]}